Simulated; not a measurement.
{"material": "Pmc2₁ AlGaN₂(110) [wurtzite (10-10)] on C2/m GaTe(20-1)", "family": "junctions of semiconductors and insulators", "design": {"substrate": "GaTe", "film": "AlGaN2", "fit": 1}, "method": "One abrupt interface between two stoichiometric slabs in vacuum, at 0 K, with the film strained to the substrate. Indices are on the axes of each space group's standard setting. Each crystal was relaxed beforehand in r²SCAN+rVV10 in VASP. The learned potential PET-MAD ranked its faces and endings, and with D3 chose the arrangement, and but for magnetic metals and some other magnets set the film's thinning and inner displacements and each slab's far face, which DFT holds as they are. r²SCAN+rVV10 in our DFT code (PAW, 480 eV, dipole correction) relaxed up to 6 Å on each side of the interface, and the same atoms of each slab alone, for up to three pairs of endings. The values are those of the pair with the highest work of separation less the cost of its two cuts, which is the potential's less what the bare slabs gain in DFT. Band edges are those of the unstrained bulk crystals in HSE06, plus any spin–orbit shift from r²SCAN in VASP, lined up by the atoms' potentials in each slab's middle, and followed to the interface along any field there.", "check_against_measurements": {"summary": "The valence offsets were compared with published measurements on 103 pairs, whatever face was measured, and the conduction offsets on 40, many of them derived from measured gaps. They were 0.91 and 0.93 eV off (root mean square). Half of the valence offsets were within 0.38 eV, but 19 missed by over 1 eV, and the worst by 3.9 eV. Sorted afterwards, those with a face that is said to be made neutral by a partly filled plane, or with a warning of a field, did no better than predicting no change, and those with a gap of over 6 eV were about 1.2 eV off. The work and the dipole are unchecked. About a fifth of the library was added after this comparison: most of its magnets, ordered alloys and semimetals, every crystal of over 24 atoms, and those with Pr, Nd or a noble gas.", "properties": {"valence offset": {"bar": "missed, with a mean error in a change of 0.92 eV, against a bar of 0.35 and 1.76 for predicting no change", "least_change_taken_as_resolved": "0.95 eV"}, "conduction offset": {"bar": "missed, with a mean error in a change of 0.70 eV, against a bar of 0.35 and 1.42 for predicting no change", "least_change_taken_as_resolved": "0.95 eV"}}}, "known_limit": "Our DFT code often warns that a k-mesh, which is shifted off Γ, lacks the crystal's symmetry. For 107 bulk crystals with that warning, the HSE06 gaps were within 0.1 eV of VASP's. Its effect on the slabs is untested.", "warnings": ["AlGaN₂ is a small ordered cell, which stands for a crystal whose mixed atoms are usually disordered. Its gap and band edges may differ from a random one's by a few tenths of an eV.", "Nothing tests how far the two crystals would react in time, or whether this interface could be grown. Other faces, endings or oxygen contents can give very different values."], "substrate": {"formula": "GaTe", "space_group": "C2/m", "lattice_lengths_A": [17.613, 4.071, 10.493], "face": "(20-1)", "cells_in_the_ending": 1, "outer_planes_before_relaxing": "Te, Te₂ at 0.8 Å, Ga₂ at 1.5 Å, Ga at 2.4 Å", "on_the_relaxed_bare_face": "each element's outermost atom lies at a depth of 0.0 Å for Te and 1.3 Å for Ga", "hse06_gap_eV": 1.65, "r2scan_rvv10_gap_without_spin_orbit_coupling_eV": 1.33, "spin_orbit_coupling_included": true, "bare_ionisation_energy_eV": 5.04, "bare_electron_affinity_eV": 3.39}, "film": {"formula": "AlGaN2", "space_group": "Pmc2_1", "lattice_lengths_A": [3.141, 5.435, 5.088], "face": "(110)", "cells_in_the_ending": 1, "outer_planes_before_relaxing": "AlGaN₂, AlGaN₂ at 0.9 Å, AlGaN₂ at 2.7 Å", "on_the_relaxed_bare_face": "each element's outermost atom lies at a depth of 0.0 Å for N, 0.2 Å for Ga and 0.2 Å for Al", "note": "The lattice lengths are the unstrained crystal's, and the bare levels the strained film's.", "hse06_gap_eV": 4.39, "r2scan_rvv10_gap_without_spin_orbit_coupling_eV": 3.55, "spin_orbit_coupling_included": true, "bare_ionisation_energy_eV": 6.83, "bare_electron_affinity_eV": 2.44}, "fit": "3 cells of AlGaN₂(110) on 2 of GaTe(20-1), with [1-1-1] along [010], in 96.4 Å² and 240 atoms; the film is strained by +2.5% and −1.8% in the plane and +0.0% along its normal", "values": {"valence_offset_eV": -1.29, "conduction_offset_eV": 1.45, "work_of_separation_J_per_m2": 0.36, "shortest_distance_across_A": 2.83, "interface_dipole_eV": 0.5, "alignment": "straddling (type I), with the lower conduction edge in GaTe and the higher valence edge in GaTe"}, "standard_errors": {}, "definitions": {"valence_offset_eV": "The film's valence edge less the substrate's.", "conduction_offset_eV": "The film's conduction edge less the substrate's.", "work_of_separation_J_per_m2": "The energy to part the interface into two relaxed slabs, with the film still strained.", "shortest_distance_across_A": "The shortest distance between an atom of the substrate and one of the film.", "interface_dipole_eV": "How far joining raises the film's levels against the substrate's, from where a common vacuum level puts them."}, "search": ["the learned potential PET-MAD, with D3's dispersion, relaxed 32 placings, and has a work of separation of 0.34 J/m² for this one", "GaTe ends, before relaxing and in one cell of its face, in Te, Te₂ at 0.8 Å, Ga₂ at 1.5 Å, Ga at 2.4 Å", "AlGaN₂ ends, before relaxing and in one cell of its face, in AlGaN₂, AlGaN₂ at 0.9 Å, AlGaN₂ at 2.7 Å", "AlGaN₂'s indices are on its ordered cell's axes, and its (110) is the (10-10) face of its parent wurtzite"], "other_endings": [], "bonding": "shortest distance across 2.83 Å (Al–Te, the film's atom first); contacts within 1.17 times their covalent radii and 0.7 Å of both atoms' shortest: Al–Te 1.0 per nm² at 2.83 Å", "structure": {"cell_A": [[-8.142, 0.0, 0.0], [2.036, -11.842, 0.0], [0.0, 0.0, 53.76]], "symbols": "Te Te Te Ga Ga Ga Ga Ga Ga Te Te Te Te Te Te Ga Ga Ga Ga Ga Ga Te Te Te Te Te Te Ga Ga Ga Ga Ga Ga Te Te Te Te Te Te Ga Ga Ga Ga Ga Ga Te Te Te Te Te Te Ga Ga Ga Ga Ga Ga Te Te Te Te Te Te Ga Ga Ga Ga Ga Ga Te Te Te N Ga Al N N Al Ga N N Ga Al N N Al Ga N N Ga Al N N Al Ga N N Ga Al N N Al Ga N N Ga Al N N Al Ga N N Ga Al N N Al Ga N N Ga Al N N Al Ga N N Ga Al N N Al Ga N N Ga Al N N Al Ga N N Ga Al N N Al Ga N N Ga Al N N Al Ga N N Ga Al N N Al Ga N N Ga Al N N Al Ga N N Ga Al N N Al Ga N N Ga Al N N Al Ga N N Ga Al N N Al Ga N N Ga Al N N Al Ga N N Ga Al N N Al Ga N N Ga Al N N Al Ga N N Ga Al N N Al Ga N N Ga Al N N Al Ga N", "substrate_atoms": 72, "positions_from_the_learned_potential_A": [[-6.11, -2.72, 6.89], [-6.11, -10.89, 7.61], [-0.0, -6.37, 7.72], [-0.0, -1.63, 8.24], [-6.11, -4.82, 8.5], [-0.01, -10.27, 9.24], [-0.0, -7.94, 9.91], [0.0, -1.55, 10.65], [-6.11, -4.72, 10.92], [-6.11, -0.01, 11.42], [-6.11, -7.31, 11.54], [-0.0, -3.64, 12.27], [-6.11, -10.0, 14.43], [-0.0, -6.33, 15.16], [-6.11, -1.79, 15.28], [-0.0, -8.92, 15.77], [0.0, -0.24, 16.05], [-6.11, -5.72, 16.79], [-6.11, -3.38, 17.45], [-0.0, -8.85, 18.19], [0.0, -0.17, 18.47], [-6.11, -7.3, 18.96], [-0.0, -2.76, 19.08], [-0.0, -10.94, 19.81], [0.0, -5.45, 21.97], [-6.11, -1.78, 22.7], [-6.05, -9.17, 22.7], [-6.11, -4.36, 23.31], [0.06, -7.64, 23.44], [0.01, -1.21, 24.34], [-6.11, -10.71, 24.94], [-6.18, -4.27, 25.71], [0.11, -7.55, 25.82], [0.01, -2.65, 26.58], [0.04, -10.09, 26.59], [-6.13, -6.37, 27.28], [-2.04, -2.72, 6.89], [-2.04, -10.89, 7.61], [-4.07, -6.37, 7.72], [-4.07, -1.63, 8.24], [-2.04, -4.82, 8.5], [-4.08, -10.27, 9.24], [-4.07, -7.94, 9.91], [-4.07, -1.55, 10.65], [-2.04, -4.72, 10.92], [-2.04, -0.01, 11.42], [-2.04, -7.31, 11.54], [-4.07, -3.64, 12.27], [-2.04, -10.0, 14.43], [-4.07, -6.33, 15.16], [-2.04, -1.79, 15.28], [-4.07, -8.92, 15.77], [-4.07, -0.24, 16.05], [-2.04, -5.72, 16.79], [-2.04, -3.38, 17.45], [-4.07, -8.85, 18.19], [-4.07, -0.17, 18.47], [-2.04, -7.3, 18.96], [-4.07, -2.76, 19.08], [-4.07, -10.94, 19.81], [-4.07, -5.45, 21.97], [-2.04, -1.78, 22.7], [-2.05, -9.14, 22.79], [-2.03, -4.38, 23.35], [-4.08, -7.58, 23.54], [-4.09, -1.17, 24.35], [-2.01, -10.68, 25.03], [-1.97, -4.2, 25.77], [-4.11, -7.52, 25.97], [-4.09, -2.8, 26.59], [-4.08, -10.08, 26.66], [-1.92, -6.5, 27.1], [-5.51, -4.35, 46.87], [-4.32, -5.69, 46.64], [-1.92, -3.74, 46.63], [-3.04, -2.39, 46.86], [-4.96, -7.37, 46.06], [-3.69, -8.8, 46.09], [-1.29, -6.81, 46.08], [-2.58, -5.32, 45.98], [-6.72, -5.32, 44.22], [-5.42, -6.79, 44.15], [-3.02, -4.82, 44.15], [-4.24, -3.37, 44.17], [-1.41, -4.4, 43.31], [-0.13, -5.83, 43.3], [-2.49, -7.8, 43.29], [-3.78, -6.28, 43.26], [-3.16, -2.36, 41.51], [-1.84, -3.84, 41.49], [-4.2, -5.82, 41.47], [-5.43, -4.36, 41.46], [-2.6, -5.37, 40.59], [-1.33, -6.8, 40.57], [-3.7, -8.78, 40.55], [-4.98, -7.26, 40.53], [-4.35, -3.34, 38.79], [-3.03, -4.83, 38.77], [-5.39, -6.81, 38.75], [-6.62, -5.35, 38.73], [-3.78, -6.36, 37.87], [-2.52, -7.79, 37.85], [-0.14, -5.82, 37.83], [-1.42, -4.31, 37.81], [-5.54, -4.33, 36.06], [-4.22, -5.82, 36.05], [-1.83, -3.85, 36.02], [-3.06, -2.39, 36.01], [-4.97, -7.35, 35.14], [-3.71, -8.78, 35.13], [-1.33, -6.8, 35.11], [-2.6, -5.29, 35.09], [-6.72, -5.33, 33.33], [-5.41, -6.82, 33.33], [-3.01, -4.83, 33.31], [-4.26, -3.38, 33.28], [-1.41, -4.39, 32.44], [-0.16, -5.81, 32.44], [-2.53, -7.77, 32.44], [-3.8, -6.28, 32.41], [-3.14, -2.38, 30.6], [-1.83, -3.86, 30.55], [-4.21, -5.82, 30.58], [-5.44, -4.37, 30.53], [-2.64, -5.37, 29.82], [-1.44, -6.7, 29.9], [-3.79, -8.69, 29.96], [-4.95, -7.3, 29.78], [-2.12, -8.3, 46.87], [-0.93, -9.64, 46.64], [-6.67, -7.68, 46.63], [0.35, -6.34, 46.86], [-1.56, -11.32, 46.06], [-2.33, -0.91, 46.09], [-6.04, -10.76, 46.08], [0.81, -9.26, 45.98], [-3.32, -9.26, 44.22], [-2.02, -10.73, 44.15], [0.37, -8.77, 44.15], [-0.85, -7.32, 44.17], [-6.16, -8.34, 43.31], [-4.88, -9.78, 43.3], [0.9, -11.74, 43.29], [-0.39, -10.23, 43.26], [0.24, -6.3, 41.51], [-6.59, -7.79, 41.49], [-0.81, -9.77, 41.47], [-2.04, -8.31, 41.46], [0.8, -9.32, 40.59], [-6.08, -10.75, 40.57], [-2.34, -0.88, 40.55], [-1.58, -11.21, 40.53], [-0.95, -7.29, 38.79], [0.36, -8.77, 38.77], [-2.0, -10.76, 38.75], [-3.23, -9.29, 38.73], [-0.39, -10.31, 37.87], [0.87, -11.74, 37.85], [-4.89, -9.76, 37.83], [-6.16, -8.25, 37.81], [-2.14, -8.28, 36.06], [-0.83, -9.76, 36.05], [-6.58, -7.8, 36.02], [0.33, -6.34, 36.01], [-1.58, -11.3, 35.14], [-2.35, -0.89, 35.13], [-6.08, -10.75, 35.11], [0.79, -9.24, 35.09], [-3.32, -9.28, 33.34], [-2.01, -10.77, 33.31], [0.37, -8.79, 33.3], [-0.86, -7.32, 33.29], [-6.16, -8.35, 32.44], [-4.9, -9.77, 32.46], [0.86, -11.72, 32.44], [-0.4, -10.22, 32.37], [0.24, -6.35, 30.61], [-6.59, -7.83, 30.56], [-0.8, -9.77, 30.51], [-2.04, -8.32, 30.54], [0.81, -9.35, 29.73], [-6.17, -10.66, 29.97], [-2.45, -0.75, 29.95], [-1.58, -11.22, 29.7], [-0.76, -0.41, 46.87], [-7.71, -1.75, 46.64], [-3.28, -11.63, 46.63], [-4.4, -10.29, 46.86], [-0.21, -3.42, 46.06], [-7.08, -4.85, 46.09], [-4.68, -2.87, 46.08], [-5.97, -1.37, 45.98], [-1.97, -1.37, 44.22], [-0.67, -2.84, 44.15], [-6.42, -0.87, 44.15], [-5.6, -11.26, 44.17], [-4.8, -0.45, 43.31], [-3.52, -1.88, 43.3], [-5.89, -3.85, 43.29], [-7.17, -2.34, 43.26], [-4.51, -10.25, 41.51], [-3.2, -11.73, 41.49], [-7.6, -1.87, 41.47], [-0.68, -0.41, 41.46], [-5.99, -1.43, 40.59], [-4.72, -2.86, 40.57], [-7.09, -4.83, 40.55], [-0.23, -3.32, 40.53], [-5.7, -11.24, 38.79], [-6.42, -0.88, 38.77], [-0.64, -2.86, 38.75], [-1.87, -1.4, 38.73], [-7.18, -2.41, 37.87], [-5.91, -3.84, 37.85], [-3.53, -1.87, 37.83], [-4.81, -0.36, 37.81], [-0.79, -0.39, 36.06], [-7.61, -1.87, 36.05], [-3.19, -11.75, 36.02], [-4.42, -10.28, 36.01], [-0.22, -3.4, 35.14], [-7.1, -4.83, 35.13], [-4.72, -2.86, 35.11], [-6.0, -1.35, 35.09], [-1.97, -1.38, 33.33], [-0.65, -2.87, 33.32], [-6.4, -0.89, 33.3], [-5.61, -11.28, 33.29], [-4.81, -0.45, 32.42], [-3.55, -1.87, 32.44], [-5.93, -3.82, 32.43], [-7.19, -2.32, 32.37], [-4.49, -10.3, 30.63], [-3.19, -11.79, 30.51], [-7.57, -1.9, 30.51], [-0.68, -0.45, 30.52], [-5.99, -1.46, 29.72], [-4.8, -2.77, 29.88], [-7.19, -4.75, 29.9], [-0.21, -3.36, 29.71]], "relaxed_positions_A": [[-6.11, -2.72, 6.89], [-6.11, -10.89, 7.61], [-0.0, -6.37, 7.72], [-0.0, -1.63, 8.24], [-6.11, -4.82, 8.5], [-0.01, -10.27, 9.24], [-0.0, -7.94, 9.91], [0.0, -1.55, 10.65], [-6.11, -4.72, 10.92], [-6.11, -0.01, 11.42], [-6.11, -7.31, 11.54], [0.0, -3.64, 12.27], [-6.11, -10.0, 14.43], [0.0, -6.33, 15.16], [-6.11, -1.79, 15.28], [0.0, -8.92, 15.77], [0.0, -0.24, 16.05], [-6.11, -5.72, 16.79], [-6.11, -3.38, 17.45], [0.0, -8.85, 18.19], [0.0, -0.17, 18.47], [-6.11, -7.3, 18.96], [0.0, -2.76, 19.08], [0.0, -10.94, 19.81], [0.0, -5.45, 21.97], [-6.11, -1.78, 22.7], [-6.03, -9.18, 22.7], [-6.11, -4.36, 23.3], [0.08, -7.64, 23.43], [0.01, -1.22, 24.33], [-6.11, -10.72, 24.92], [-6.17, -4.28, 25.71], [0.15, -7.58, 25.82], [0.01, -2.67, 26.58], [0.06, -10.11, 26.6], [-6.15, -6.36, 27.31], [-2.04, -2.72, 6.89], [-2.04, -10.89, 7.61], [-4.07, -6.37, 7.72], [-4.07, -1.63, 8.24], [-2.04, -4.82, 8.5], [-4.08, -10.27, 9.24], [-4.07, -7.94, 9.91], [-4.07, -1.55, 10.65], [-2.04, -4.72, 10.92], [-2.04, -0.01, 11.42], [-2.04, -7.31, 11.54], [-4.07, -3.64, 12.27], [-2.04, -10.0, 14.43], [-4.07, -6.33, 15.16], [-2.04, -1.79, 15.28], [-4.07, -8.92, 15.77], [-4.07, -0.24, 16.05], [-2.04, -5.72, 16.79], [-2.04, -3.38, 17.45], [-4.07, -8.85, 18.19], [-4.07, -0.17, 18.47], [-2.04, -7.3, 18.96], [-4.07, -2.76, 19.08], [-4.07, -10.94, 19.81], [-4.07, -5.45, 21.97], [-2.04, -1.78, 22.7], [-2.05, -9.13, 22.82], [-2.03, -4.38, 23.34], [-4.09, -7.57, 23.56], [-4.08, -1.17, 24.35], [-2.0, -10.68, 25.03], [-1.98, -4.23, 25.77], [-4.13, -7.53, 25.99], [-4.08, -2.8, 26.59], [-4.09, -10.1, 26.65], [-1.9, -6.55, 27.09], [-5.53, -4.34, 46.89], [-4.34, -5.68, 46.66], [-1.94, -3.72, 46.65], [-3.06, -2.38, 46.87], [-4.97, -7.36, 46.07], [-3.71, -8.79, 46.1], [-1.31, -6.8, 46.1], [-2.6, -5.31, 46.0], [-6.73, -5.31, 44.23], [-5.43, -6.78, 44.17], [-3.04, -4.81, 44.16], [-4.26, -3.36, 44.19], [-1.42, -4.39, 43.32], [-0.15, -5.82, 43.31], [-2.51, -7.79, 43.3], [-3.8, -6.27, 43.27], [-3.17, -2.35, 41.52], [-1.86, -3.83, 41.5], [-4.22, -5.81, 41.48], [-5.45, -4.35, 41.47], [-2.61, -5.36, 40.6], [-1.34, -6.79, 40.59], [-3.71, -8.77, 40.57], [-4.99, -7.25, 40.55], [-4.36, -3.33, 38.8], [-3.05, -4.82, 38.78], [-5.41, -6.8, 38.76], [-6.64, -5.34, 38.75], [-3.8, -6.35, 37.88], [-2.53, -7.78, 37.87], [-0.15, -5.81, 37.85], [-1.43, -4.3, 37.83], [-5.55, -4.32, 36.08], [-4.23, -5.81, 36.06], [-1.85, -3.84, 36.04], [-3.07, -2.38, 36.03], [-4.99, -7.34, 35.16], [-3.72, -8.77, 35.14], [-1.34, -6.79, 35.12], [-2.62, -5.28, 35.1], [-6.74, -5.32, 33.35], [-5.42, -6.81, 33.33], [-3.03, -4.83, 33.32], [-4.27, -3.37, 33.3], [-1.43, -4.39, 32.45], [-0.17, -5.81, 32.45], [-2.54, -7.76, 32.44], [-3.82, -6.27, 32.42], [-3.16, -2.37, 30.62], [-1.85, -3.85, 30.56], [-4.21, -5.82, 30.59], [-5.45, -4.37, 30.54], [-2.64, -5.36, 29.82], [-1.45, -6.69, 29.89], [-3.8, -8.69, 29.94], [-4.96, -7.3, 29.8], [-2.13, -8.29, 46.89], [-0.94, -9.63, 46.66], [-6.69, -7.67, 46.65], [0.34, -6.33, 46.87], [-1.58, -11.31, 46.07], [-2.35, -0.9, 46.1], [-6.06, -10.75, 46.1], [0.8, -9.25, 46.0], [-3.34, -9.25, 44.23], [-2.04, -10.72, 44.17], [0.35, -8.76, 44.16], [-0.86, -7.31, 44.19], [-6.17, -8.33, 43.32], [-4.9, -9.77, 43.31], [0.88, -11.73, 43.3], [-0.4, -10.22, 43.27], [0.22, -6.29, 41.52], [-6.61, -7.78, 41.5], [-0.83, -9.76, 41.48], [-2.05, -8.3, 41.47], [0.78, -9.31, 40.6], [-6.09, -10.74, 40.59], [-2.36, -0.87, 40.57], [-1.6, -11.2, 40.55], [-0.97, -7.28, 38.8], [0.35, -8.76, 38.78], [-2.02, -10.75, 38.76], [-3.24, -9.28, 38.75], [-0.41, -10.3, 37.88], [0.86, -11.73, 37.87], [-4.9, -9.75, 37.85], [-6.18, -8.24, 37.83], [-2.16, -8.27, 36.08], [-0.84, -9.75, 36.06], [-6.6, -7.79, 36.04], [0.32, -6.33, 36.03], [-1.6, -11.29, 35.16], [-2.37, -0.88, 35.14], [-6.09, -10.74, 35.12], [0.77, -9.23, 35.1], [-3.34, -9.27, 33.35], [-2.02, -10.76, 33.32], [0.36, -8.78, 33.31], [-0.88, -7.32, 33.3], [-6.18, -8.35, 32.45], [-4.91, -9.76, 32.46], [0.85, -11.72, 32.44], [-0.42, -10.21, 32.38], [0.22, -6.34, 30.63], [-6.61, -7.82, 30.56], [-0.81, -9.77, 30.52], [-2.05, -8.31, 30.55], [0.8, -9.35, 29.74], [-6.17, -10.66, 29.96], [-2.47, -0.75, 29.93], [-1.59, -11.21, 29.71], [-0.78, -0.4, 46.89], [-7.73, -1.74, 46.66], [-3.3, -11.62, 46.65], [-4.41, -10.28, 46.87], [-0.22, -3.41, 46.07], [-7.1, -4.84, 46.1], [-4.7, -2.86, 46.1], [-5.99, -1.36, 46.0], [-1.98, -1.36, 44.23], [-0.68, -2.83, 44.17], [-6.43, -0.86, 44.16], [-5.61, -11.25, 44.19], [-4.81, -0.44, 43.32], [-3.54, -1.87, 43.31], [-5.9, -3.84, 43.3], [-7.19, -2.33, 43.27], [-4.53, -10.24, 41.52], [-3.21, -11.72, 41.5], [-7.61, -1.86, 41.48], [-0.7, -0.4, 41.47], [-6.0, -1.42, 40.6], [-4.74, -2.85, 40.59], [-7.11, -4.82, 40.57], [-0.24, -3.31, 40.55], [-5.72, -11.23, 38.8], [-6.44, -0.87, 38.78], [-0.66, -2.85, 38.76], [-1.89, -1.39, 38.75], [-7.19, -2.4, 37.88], [-5.93, -3.83, 37.87], [-3.55, -1.86, 37.85], [-4.82, -0.35, 37.83], [-0.8, -0.38, 36.08], [-7.63, -1.86, 36.06], [-3.21, -11.74, 36.04], [-4.43, -10.27, 36.03], [-0.24, -3.39, 35.16], [-7.12, -4.82, 35.14], [-4.74, -2.85, 35.12], [-6.01, -1.34, 35.1], [-1.99, -1.37, 33.35], [-0.66, -2.86, 33.33], [-6.42, -0.89, 33.31], [-5.63, -11.27, 33.3], [-4.82, -0.44, 32.43], [-3.57, -1.86, 32.45], [-5.94, -3.81, 32.43], [-7.21, -2.31, 32.38], [-4.51, -10.3, 30.64], [-3.2, -11.78, 30.51], [-7.59, -1.89, 30.51], [-0.69, -0.44, 30.53], [-6.0, -1.46, 29.72], [-4.81, -2.77, 29.88], [-7.2, -4.75, 29.89], [-0.23, -3.35, 29.73]], "largest_force_eV_per_A": 0.027}, "run_times": ["structure search with the learned potential PET-MAD and D3 (240 atoms): 430 s on 16 vCPUs (AMD EPYC).", "r²SCAN+rVV10 potentials and edges of a bulk crystal in our DFT code, 2 runs (8 to 12 atoms): 5 to 12 s each on 16 vCPUs (AMD EPYC, Intel Xeon).", "HSE06 band edges of a bulk crystal in our DFT code, 2 runs (8 to 12 atoms): 7 to 23 s each on 16 vCPUs (AMD EPYC, Intel Xeon).", "r²SCAN+rVV10 relaxation of a slab in our DFT code, 3 runs (72 to 240 atoms): 58 to 1,071 s each on 16 vCPUs (AMD EPYC, Intel Xeon).", "r²SCAN+rVV10 single point of a slab in our DFT code, 3 runs (72 to 240 atoms): 86 to 550 s each on 16 vCPUs (Intel Xeon)."]}